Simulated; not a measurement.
{"formula": "TlInAt2", "space_group": "R-3m", "property": "relaxed structure and formation energy", "method": {"name": "r²SCAN+rVV10", "program": "our DFT code", "known_error": "On compounds with a large volume per atom in our tests, it missed measured formation enthalpies by 0.06 eV per atom and volumes by 1.7% on average."}, "notes": ["A learned potential took the relaxation's first steps, and DFT finished it. No distortion of lower symmetry was looked for, except any that an order of spins or orbitals brings, so the crystal may be unstable against one.", "The values with spin–orbit coupling rest on a further run, with no atom moved. All the others leave it out. In our tests on six compounds, our DFT code and VASP differed by 0.01 eV per atom on average in the coupling's effect on the formation energy.", "The hull is built from a list of measured and predicted phases of these elements, in the same method. Most of those were relaxed by a learned potential and then loosely by DFT, which in a few left the potential's cell as it was.", "Our list of phases has no other structure of this formula, so none was compared.", "Nearly all the compounds of At from which the hull is built are copies of like elements' compounds, so a missing competing phase is likelier than usual.", "Spin–orbit coupling, left out unless a result names it, is strong in At. In our r²SCAN tests it raised four astatides' formation energies by 0.2 eV per At atom, lowered KAtF₄'s by as much, and narrowed the astatides' gaps by up to 0.9 eV.", "Astatine has no stable isotope, so this crystal is radioactive.", "Its two gaps alone don't show whether spin–orbit coupling has inverted the bands.", "The gap in r²SCAN+rVV10 is typically 20 to 30% too narrow, by our tests.", "With spin–orbit coupling a gap in r²SCAN+rVV10 is usually too narrow, unless the bands are inverted, so it needn't be nearer the real one than the gap without."], "structure": {"cell": {"a": 4.963, "c": 24.298}, "sites": [["Tl", "3a", 0, 0, 0], ["In", "3b", 0, 0, 0.5], ["At", "6c", 0, 0, 0.2489]], "relaxed_in": "r²SCAN+rVV10", "before_relaxation": {"source": "a guess, made by putting other elements into another crystal's structure, with its cell estimated from like compounds, by learned potentials and a fit to DFT's volumes", "space_group": "R-3m", "cell": {"a": 5.051, "c": 24.734}, "sites": [["Tl", "3a", 0, 0, 0], ["In", "3b", 0, 0, 0.5], ["At", "6c", 0, 0, 0.2472]]}}, "values": {"formation_energy_eV_per_atom": -0.452, "energy_above_hull_meV_per_atom": 35, "band_gap_eV": 1.23, "gap_is_direct": true, "least_direct_gap_eV": 1.23, "density_g_per_cm3": 7.1, "volume_Å3_per_atom": 43.2, "magnetic_order": "none", "formation_energy_with_spin_orbit_eV_per_atom": -0.337, "band_gap_with_spin_orbit_eV": 0.82, "least_direct_gap_with_spin_orbit_eV": 0.82, "dimensions_of_bonding": 3, "is_polar": false, "nearest_neighbours_Å": {"In–At": 3.49, "Tl–At": 3.52}, "neighbours": {"Tl": "6 At at 3.52 Å [TlAt₆ octahedron]", "In": "6 At at 3.49 Å [InAt₆ octahedron]", "At": "3 In at 3.49 Å and 3 Tl at 3.52 Å"}, "lowest_mixture_of_other_formulas": [{"formula": "TlAt", "space_group": "Cmcm", "share_of_atoms": 0.5, "formation_energy_eV_per_atom": -0.584, "structure_is_by_analogy": true}, {"formula": "InAt", "space_group": "Cmcm", "share_of_atoms": 0.5, "formation_energy_eV_per_atom": -0.39, "structure_is_by_analogy": true}], "energy_above_that_mixture_meV_per_atom": 35}, "notes_on_the_results": {"notes": ["The formation energy is relative to hcp Tl, fcc In and solid At₂ (a calculated form, as the solid has never been made).", "The relaxed crystal is itself among the listed phases, one built by analogy with a form of TlInI₂.", "No moments survive from a start with parallel spins.", "The band gap is direct, at the zone-boundary point k = (0, 0.5, 1). The conduction bands are as low at Γ, to within 0.01 eV. Here k is in the reciprocal axes of the conventional cell."]}, "run_times": {"relaxation_and_ground_state": ["The learned potential PET-MAD, first guess at the structure, which DFT may not use (4 atoms): 12 s on 4 vCPUs (AMD EPYC).", "Our DFT code, r²SCAN+rVV10 single point, 2 runs (4 atoms): 16 s (32 k-points) and 35 s (64 k-points, spin-polarised) on 4 vCPUs (Intel Xeon).", "Our DFT code, r²SCAN+rVV10 relaxation, 2 runs (4 atoms): 2.4 min (64 k-points, 13 steps) and 2.8 min (256 k-points, 9 steps) on 4 vCPUs (Intel Xeon).", "Our DFT code, r²SCAN+rVV10 single point with band energies, 4 runs (4 atoms, 64 k-points): from 18 s (bands at 18 k-points) to 25 s (bands at 56 k-points) on 4 vCPUs (Intel Xeon), summing to 84 s.", "Our DFT code, r²SCAN+rVV10+SOC single point with band energies (4 atoms, 32 k-points, bands at 7 k-points): 52 s on 4 vCPUs (Intel Xeon).", "Our DFT code, r²SCAN+rVV10+SOC single point with band energies (4 atoms, 32 k-points, with a search for the band edges over many further k-points): 35 s on 16 vCPUs (Intel Xeon).", "Together these used 43 vCPU-minutes."]}}